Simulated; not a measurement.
{"property": "nucleation of a metal on a surface: a small cluster, flat against heaped", "metal": "Cu", "atoms": 2, "substrate": "graphene", "series": ["Cu clusters on graphene, by the number of atoms", "Clusters of 2 atoms on graphene, by the metal", "Clusters of 2 Cu atoms, by the substrate"], "slab": "It's one free-standing layer. Its cell has 50 atoms.", "method": "Plane-wave PAW DFT, with a dipole correction, a 4×4 k-mesh and 0.05 eV of Gaussian smearing, from which the energies are extrapolated to none. r²SCAN+rVV10 (cutoff 450 eV) chose the structures. PBEsol (420 eV) and rev-vdW-DF2 (420 eV) relaxed those again wherever they give a value, with no wider search. Each of these has its own lattice constant. In the DFT code each final energy had a search for lower electronic states with collinear spins, which doesn't try every magnetic order. There is no spin–orbit, zero-point or thermal term, and no vibrations were calculated. The free atom is in each method's lowest state, which needn't be the real atom's.", "search": "The learned potentials PET-MAD-S v1.6.0 and PET-OMat-S v1.0.0 (with D3) and a third one relaxed 382 random, grown and altered starts, and any that split or came within 4.3 Å of its periodic image was dropped. r²SCAN+rVV10 at 450 eV on a 2×2 k-mesh shifted off Γ began to relax 8 of their low structures, and went on with 6, of which 2 had the full settings. A potential also chose some of the relaxations' steps, but every structure here ends on DFT's own forces (at most 0.06 eV/Å, or 0.08 in the other relaxed methods).", "definitions": "A cluster is heaped if an atom sits on top of others, or stands over 1.2 Å above one and clearly further from the slab, so an upright one counts. Any other is called flat, and can be tilted, puckered or even three-dimensional. Either may be a saddle. One under which a bond of the slab has parted counts apart, as reacted. Reactions, alloying and defects weren't searched for. But for their difference, the energies are of the lower of flat and heaped, and a positive binding is a gain.", "known_errors": "This method missed our own marks against measurements. In r²SCAN+rVV10, dimers' binding on metals had a median error of 47% (0.09 eV; always guessing the measured median gives 34%), too strong in 6 of 14, with the right sign in 10 of 11 changes over 0.1 eV. Lone atoms' binding, nearly all on metals, had a median error of 26% (0.53 eV; always guessing the measured median gives 15%), too strong in 21 of 26, with the right sign in 48 of 62 changes over 0.1 eV. Whether the flat cluster of six is the lower gave the observed wetting in 50 of 59 pairs, and wrongly said 'wets' in 9 and 'does not wet' in 0, while guessing that metals alone are wetted gets 50. No nitride, silica or passivated face was among these. A search of twice the effort from another seed, on 25 random pairs of this sort, ended over 0.1 eV lower for 8 of 129 structures and as much higher for 1 (by at most 1.2 eV, or 11% of that one's binding against free atoms). It found 6 forms that the first hadn't, and missed 3. With a denser mesh (and a metal one layer thicker) or a wider sheet, the binding per atom of 12 clusters of four against free atoms moved by at most 0.09 eV (2%). Heaped less flat moved by at most 0.11 eV (10% of its mean size), but for one case whose new search missed the lowest heap, by 2.0 eV.", "energies_eV": {"binding per atom, against lone adatoms": {"r²SCAN+rVV10": 1.04, "PBEsol": 1.13, "rev-vdW-DF2": 1.11}, "binding of the last atom, against a lone adatom": {"r²SCAN+rVV10": 2.07, "PBEsol": 2.27, "rev-vdW-DF2": 2.21}, "energy per atom over the bulk metal": {"r²SCAN+rVV10": 2.48, "PBEsol": 2.39, "rev-vdW-DF2": 2.09}, "binding per atom, against free atoms": {"r²SCAN+rVV10": 1.66, "PBEsol": 1.68, "rev-vdW-DF2": 1.51}}, "agreement_on_the_sign": {"binding per atom, against lone adatoms": "all 3 methods agree"}, "forms_not_found": {"flat": "Of the flat structures that r²SCAN+rVV10 followed, 4 became heaped."}, "structures_in_r²SCAN+rVV10": {"surface_cell_ang": [[12.27, 0.0], [6.14, 10.63]], "heaped": {"shape": "a line", "raised_atoms": 1, "distances_between_neighbours_ang": [2.19], "each_atom's_nearest_in_the_slab_ang": ["C 2.11, C 2.12", "C 4.24"], "heights_over_the_clean_slab's_highest_atom_but_H_ang": [2.03, 4.22], "largest_move_of_a_slab_atom_but_H_ang": 0.05, "bader_charge_e": 0.09, "atoms'_Hirshfeld_moments_muB": [0.0, 0.0], "moment_of_the_cell_muB": 0.0, "work_function_eV": 4.44, "binding_within_the_cluster_lifted_off_and_frozen_eV": 2.26, "binding_of_that_frozen_cluster_to_the_slab_eV": 1.06, "distance_to_its_periodic_image_ang": 12.3, "atoms_from_its_middle_ang": ["Cu -0.01 0.00 -1.10", "Cu 0.01 0.00 1.10"], "nearest_slab_atoms_ang": ["C -0.01 -0.70 -3.08", "C -0.01 0.73 -3.08", "C -1.25 -1.41 -3.11", "C 1.22 -1.40 -3.12", "C 1.22 1.44 -3.12", "C -1.25 1.44 -3.11", "C 2.45 -0.69 -3.14", "C -2.47 -0.69 -3.13", "C 2.45 0.73 -3.14", "C -2.47 0.73 -3.13"]}}, "lone_adatom": {"binding_against_the_free_atom_eV": {"r²SCAN+rVV10": 0.62, "PBEsol": 0.55, "rev-vdW-DF2": 0.4}, "in_r²SCAN+rVV10": {"each_atom's_nearest_in_the_slab_ang": ["C 2.16, C 2.17"], "heights_over_the_clean_slab's_highest_atom_but_H_ang": [2.12], "largest_move_of_a_slab_atom_but_H_ang": 0.08, "bader_charge_e": 0.12, "atoms'_Hirshfeld_moments_muB": [0.8], "moment_of_the_cell_muB": 1.0, "work_function_eV": 4.33}}, "free_atom's_unpaired_electrons": {"r²SCAN+rVV10": 1.0, "PBEsol": 1.0, "rev-vdW-DF2": 1.0}, "bulk_metal_cohesive_energy_eV": {"r²SCAN+rVV10": 4.14, "PBEsol": 4.08, "rev-vdW-DF2": 3.6}, "clean_slab_in_r²SCAN+rVV10": {"work_function_eV": 4.27}, "run_times": ["relaxations with a learned potential, and not DFT, 6 runs (51 to 52 atoms): 1 to 9 s each on one shared H100.", "search for a cluster's structures on the learned potential PET-MAD-S v1.6.0, 2 runs (51 to 52 atoms): 69 to 261 s each on 8 vCPUs (AMD EPYC).", "search for a cluster's structures on the learned potential PET-OMat-S v1.0.0, 2 runs (51 to 52 atoms): 60 to 143 s each on 8 vCPUs (AMD EPYC).", "r²SCAN+rVV10 points of a first look at a cluster, in the DFT code, 7 runs (51 to 52 atoms): 56 to 87 s each on 8 vCPUs (AMD EPYC, Intel Xeon).", "r²SCAN+rVV10 points of a first look at a cluster (first steps chosen on PET-MAD-S v1.6.0, corrected to them), in the DFT code, 5 runs (51 to 52 atoms): 71 to 110 s each on 8 vCPUs (AMD EPYC, Intel Xeon).", "r²SCAN+rVV10 points of a first look at a cluster (first steps chosen on PET-OMat-S v1.0.0, corrected to them), in the DFT code, 4 runs (51 to 52 atoms): 81 to 95 s each on 8 vCPUs (AMD EPYC).", "r²SCAN+rVV10 points that relax a cluster (first steps chosen on PET-OMat-S v1.0.0, corrected to them), in the DFT code (52 atoms): 99 s on 8 vCPUs (AMD EPYC).", "r²SCAN+rVV10 points that relax a cluster, in the DFT code, 6 runs (51 to 52 atoms): 53 to 161 s each on 8 vCPUs (AMD EPYC).", "r²SCAN+rVV10 points that relax a cluster (first steps chosen on PET-MAD-S v1.6.0, corrected to them), in the DFT code, 3 runs (51 to 52 atoms): 45 to 95 s each on 8 vCPUs (AMD EPYC).", "r²SCAN+rVV10 points that relax a cluster, with the search for lower states (first steps chosen on PET-OMat-S v1.0.0, corrected to them), in the DFT code (52 atoms): 280 s on 16 vCPUs (AMD EPYC).", "r²SCAN+rVV10 points that relax a cluster, with the search for lower states, in the DFT code, 2 runs (51 to 52 atoms): 172 to 264 s each on 16 vCPUs (AMD EPYC).", "PBEsol points that relax a cluster, with the search for lower states, in the DFT code (52 atoms): 90 s on 16 vCPUs (AMD EPYC).", "rev-vdW-DF2 points that relax a cluster, with the search for lower states, in the DFT code (52 atoms): 156 s on 16 vCPUs (AMD EPYC).", "r²SCAN+rVV10 single points of a cluster lifted off its slab, with the search for lower states, in the DFT code (2 atoms): 41 s on 8 vCPUs (AMD EPYC).", "r²SCAN+rVV10 scan of a sheet's lattice constant in the DFT code (2 atoms): 6 s on 8 vCPUs (AMD EPYC).", "r²SCAN+rVV10 relaxation of a clean slab (50 atoms): 83 s on 16 vCPUs (AMD EPYC).", "test of whether clusters break a slab's bonds, on the learned potential PET-MAD-S v1.6.0 (54 atoms): 85 s on 4 vCPUs (Intel Xeon).", "test of whether clusters break a slab's bonds, on the learned potential PET-OMat-S v1.0.0 (54 atoms): 73 s on 4 vCPUs (Intel Xeon).", "drawing of a cluster's random starts, 14 runs (51 to 56 atoms): 1 to 3 s each on 4 vCPUs (AMD EPYC).", "r²SCAN+rVV10 points that relax a cluster, with the search for lower states (first steps chosen on PET-MAD-S v1.6.0, corrected to them), in the DFT code (51 atoms): 178 s on 16 vCPUs (AMD EPYC).", "PBEsol scan of a sheet's lattice constant in the DFT code (2 atoms): 5 s on 8 vCPUs (AMD EPYC).", "PBEsol relaxation of a clean slab, 2 runs (50 atoms): 5 to 56 s each on 16 vCPUs (AMD EPYC).", "PBEsol points that relax a cluster, with the search for lower states (first steps chosen on PET-MAD-S v1.6.0, corrected to them), in the DFT code (51 atoms): 134 s on 16 vCPUs (AMD EPYC).", "rev-vdW-DF2 scan of a sheet's lattice constant in the DFT code (2 atoms): 8 s on 8 vCPUs (AMD EPYC).", "rev-vdW-DF2 relaxation of a clean slab, 2 runs (50 atoms): 7 to 63 s each on 16 vCPUs (AMD EPYC).", "rev-vdW-DF2 points that relax a cluster, with the search for lower states (first steps chosen on PET-MAD-S v1.6.0, corrected to them), in the DFT code (51 atoms): 123 s on 16 vCPUs (AMD EPYC).", "r²SCAN+rVV10 single point of a clean slab, with the search for lower states, in the DFT code (50 atoms): 63 s on 16 vCPUs (AMD EPYC).", "r²SCAN+rVV10 states of a free atom in the DFT code (1 atoms): 31 s on 8 vCPUs (AMD EPYC).", "r²SCAN+rVV10 relaxation of a bulk metal in the DFT code (1 atoms): 8 s on 8 vCPUs (AMD EPYC).", "PBEsol single point of a clean slab, with the search for lower states, in the DFT code (50 atoms): 43 s on 16 vCPUs (AMD EPYC).", "PBEsol states of a free atom in the DFT code (1 atoms): 11 s on 8 vCPUs (AMD EPYC).", "PBEsol relaxation of a bulk metal in the DFT code (1 atoms): 7 s on 8 vCPUs (AMD EPYC).", "rev-vdW-DF2 single point of a clean slab, with the search for lower states, in the DFT code (50 atoms): 51 s on 16 vCPUs (AMD EPYC).", "rev-vdW-DF2 states of a free atom in the DFT code (1 atoms): 23 s on 8 vCPUs (AMD EPYC).", "rev-vdW-DF2 relaxation of a bulk metal in the DFT code (1 atoms): 8 s on 8 vCPUs (AMD EPYC)."]}